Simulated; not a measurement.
{"material": "amorphous Si₁₄Ga₁₃Te₇₃", "family": "chalcogenide glasses", "design": {"Ge": 0, "As": 0, "Sb": 0, "Si": 14, "Ga": 13, "chalcogens": {"Te": 100}}, "nominal_atomic_percent": {"Si": 14, "Ga": 13, "Te": 73.0}, "method": "One small cell of this glass, which a learned potential quenched from the melt. r²SCAN-D3 in the DFT code relaxed the atoms without spin, in a cell whose volume the potential had set, and HSE06 was run on the result. A gap lies between a cell's highest filled and lowest empty levels at Γ. The gap without tail states leaves about four orbitals per hundred atoms out of each band. The formation energy is from the elements' crystals, with no correction. The quench is many orders of magnitude faster than any real melt's, and the glass has no hydrogen or pores, so a deposited film may be denser or lighter. This composition may crystallise or unmix when it is really melted. In tests r²SCAN-D3 lowered the potential's resting cells by 20 to 75 meV/atom, so the potential's structures are approximate.", "check_against_measurements": "None of these values has been checked against measurements.", "atoms_in_the_cell": {"Ga": 10, "Si": 11, "Te": 57}, "shows_crystalline_order": false, "formation_energy_ev_per_atom": -0.055, "r2scan_gap_ev": 0.1, "r2scan_gap_without_tail_states_ev": 1.125, "hse06_gap_ev": 0.2, "hse06_gap_without_tail_states_ev": 1.486, "relaxation": {"converged": true, "steps": 17, "energy_change_ev": -2.659, "largest_force_left_ev_per_angstrom": 0.034}, "structure_from_the_learned_potential": {"cubic_cell_side_angstrom": 14.085, "positions_angstrom": {"Ga": [[7.839, 2.628, 11.564], [0.06, 5.749, 2.072], [2.188, 7.351, 5.474], [12.632, 6.831, 12.719], [10.227, 5.318, 10.264], [6.385, 9.271, 6.972], [4.414, 6.115, 7.783], [0.573, 4.78, 11.01], [13.214, 9.376, 1.439], [13.044, 1.839, 1.267]], "Si": [[7.704, 11.809, 9.349], [13.299, 13.365, 8.831], [4.053, 1.652, 4.205], [10.404, 0.279, 9.995], [1.665, 6.951, 0.748], [14.065, 12.915, 0.185], [4.336, 3.491, 10.839], [7.745, 2.388, 3.557], [6.495, 10.666, 0.489], [8.64, 9.724, 3.582], [1.227, 0.21, 6.204]], "Te": [[2.378, 12.698, 13.904], [5.783, 7.323, 1.239], [13.286, 0.838, 12.944], [2.569, 0.645, 8.333], [4.498, 3.578, 8.35], [5.542, 1.371, 11.421], [7.749, 4.888, 3.146], [6.265, 12.464, 4.495], [6.354, 7.422, 8.804], [10.133, 1.703, 4.074], [8.623, 11.097, 11.626], [6.739, 12.608, 12.981], [1.373, 12.953, 10.06], [2.521, 3.514, 5.059], [6.589, 8.508, 4.469], [13.582, 12.505, 6.49], [0.56, 4.839, 8.409], [9.803, 1.07, 12.305], [5.49, 5.557, 11.713], [11.231, 6.662, 8.246], [1.037, 3.388, 1.417], [12.273, 10.441, 3.648], [6.217, 1.844, 5.525], [11.502, 12.076, 10.013], [12.14, 4.345, 11.92], [12.746, 10.923, 13.477], [8.976, 7.036, 11.797], [4.887, 11.554, 2.223], [11.902, 6.996, 1.169], [1.173, 7.165, 12.29], [12.318, 1.63, 8.952], [4.452, 1.888, 1.717], [4.168, 10.637, 7.33], [2.915, 13.486, 4.501], [11.208, 8.588, 11.379], [8.694, 10.284, 7.642], [2.003, 7.223, 8.24], [8.315, 0.065, 8.56], [5.127, 9.0, 13.244], [2.135, 2.901, 11.882], [7.092, 1.112, 1.485], [8.168, 5.202, 5.888], [13.312, 13.604, 2.484], [8.541, 3.627, 9.269], [8.966, 12.186, 4.103], [5.217, 11.692, 9.789], [11.002, 3.28, 1.989], [10.606, 8.423, 4.502], [4.459, 5.997, 5.105], [14.049, 6.259, 4.629], [7.326, 4.395, 13.452], [1.763, 9.26, 1.688], [3.676, 5.524, 1.204], [10.875, 4.813, 6.234], [8.763, 9.645, 1.037], [2.583, 9.839, 4.897], [0.008, 2.22, 5.339]]}}, "structure_relaxed_by_dft": {"cubic_cell_side_angstrom": 14.085, "positions_angstrom": {"Ga": [[8.042, 2.326, 11.39], [13.839, 5.695, 2.372], [1.942, 7.254, 5.47], [12.556, 6.68, 12.891], [10.304, 5.142, 10.108], [6.429, 9.376, 7.158], [4.36, 6.254, 7.794], [0.796, 4.872, 11.286], [12.938, 9.441, 1.456], [13.04, 1.318, 1.063]], "Si": [[7.768, 11.578, 9.592], [13.413, 13.212, 8.843], [4.039, 1.683, 4.26], [10.524, 0.035, 9.966], [1.49, 6.826, 1.137], [0.468, 12.653, 14.037], [4.529, 3.458, 10.869], [7.759, 2.714, 3.524], [6.142, 10.66, 0.207], [8.533, 10.136, 3.544], [1.339, 0.083, 6.284]], "Te": [[2.986, 12.737, 13.482], [5.537, 7.515, 1.233], [13.618, 0.523, 12.726], [2.297, 1.029, 8.467], [4.428, 3.741, 8.41], [5.629, 1.28, 11.341], [7.665, 5.174, 3.036], [6.437, 12.683, 4.872], [6.567, 7.262, 8.65], [10.183, 2.163, 4.101], [8.87, 10.924, 11.759], [7.117, 12.594, 13.052], [1.557, 12.968, 10.032], [2.372, 3.381, 5.199], [6.161, 9.748, 4.492], [13.898, 12.206, 6.588], [0.518, 5.454, 8.753], [9.889, 0.734, 12.317], [5.855, 5.406, 11.919], [11.03, 6.856, 8.232], [0.513, 3.385, 1.419], [12.056, 10.811, 3.488], [6.337, 1.83, 5.452], [11.654, 11.862, 9.993], [12.274, 4.258, 11.867], [13.133, 10.693, 13.255], [9.043, 6.734, 11.826], [4.494, 11.962, 1.63], [11.746, 7.02, 1.292], [1.071, 7.217, 12.678], [12.275, 1.39, 8.75], [4.388, 2.078, 1.788], [4.27, 10.754, 7.705], [3.191, 13.424, 4.717], [11.279, 8.346, 11.362], [8.828, 10.269, 7.741], [2.121, 7.682, 8.227], [8.318, 13.935, 8.716], [5.165, 8.844, 12.854], [2.422, 3.02, 12.139], [7.102, 1.395, 1.459], [7.506, 5.836, 5.764], [14.076, 13.294, 2.348], [8.682, 3.41, 9.116], [9.078, 12.575, 3.84], [5.286, 11.395, 10.198], [10.497, 2.072, 1.308], [10.409, 8.742, 4.454], [4.323, 6.015, 5.171], [13.756, 6.034, 4.985], [7.771, 4.137, 13.403], [1.565, 9.344, 1.81], [3.611, 5.559, 1.38], [10.363, 5.465, 5.933], [8.272, 9.496, 1.11], [2.107, 9.691, 4.524], [0.026, 1.833, 5.109]]}}, "run_times": ["a learned potential's quench at 0.5 K/ps in LAMMPS, 4 melts to a run, 4 runs (400 atoms): 4,143 to 4,205 s each on 4 vCPUs (AMD EPYC).", "a learned potential's quench of 6 small cells in LAMMPS (78 atoms): 172 s on 4 vCPUs (AMD EPYC).", "r²SCAN-D3 relaxation, 6 runs (78 atoms): 309 to 620 s each on 16 vCPUs (Intel Xeon).", "r²SCAN-D3 single point, 6 runs (78 atoms): 13 to 48 s each on 16 vCPUs (Intel Xeon).", "HSE06 single point, 6 runs (78 atoms): 45 to 85 s each on 16 vCPUs (Intel Xeon)."]}